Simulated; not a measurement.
{"formula": "Ba5Sb2O9(O2)", "space_group": "C2/c", "property": "orbital make-up of the electronic states", "method": {"name": "r²SCAN, with Löwdin's projections of the states", "program": "our DFT code", "known_error": "In our tests on 61 crystals, our DFT code and VASP agreed within 0.05 eV on a centre and 1 point on a share nine times in ten, but another choice of orbitals often changes a share by 10 to 60% of itself, and typically moves a centre by 0.1 eV, or by 0.3 for an early metal's d and 0.7 for a metal's p."}, "notes": ["Our DFT code projects the states on free atoms' orbitals, made orthogonal by Löwdin's method, and our own script averages over energy, so counts and shares are approximate.", "A shell's centre is the mean energy of the middle 80% of its filled states, over all its element's atoms, and its marks are the means around their 10% and 90% points. Its count includes its share of the bonds, so a formally empty shell has one too.", "What a shell has below the lowest energy that is counted, as in the 2s bands of N, O and F, is left out, so its count can be short.", "Energies are from the valence-band top, and states are counted down to −12 eV, or −17 for Ba 5p and Sb 5s. A shell may have gaps between its marks, so its centre is a mean and needn't be a level. Weight in a distant band can pull a mark far out, and the centre too.", "The shares of the highest filled and the lowest empty state are means over any states that are degenerate with them. Those within 0.3 eV can differ, since a flatter band nearby can outweigh that state.", "The empty d shell of Ba is projected on for the shares, and not for the counts.", "The d shell of Ba is wide enough to take in part of the neighbours' states, so its weight in the filled states can be too high.", "These states are calculated without spin–orbit coupling, which would split Ba 5p and Sb 5p.", "The remaining notes are on the crystal's structure and ground state.", "The gap in r²SCAN is typically 20 to 30% too narrow, by our tests."], "caution": "Some of these results are doubtful; see the notes after them.", "structure": {"cell": {"a": 6.087, "b": 10.504, "c": 18.36, "beta": 91.73}, "sites": [["Ba", "4e", 0, 0.1629, 0.25], ["Ba", "8f", -0.0004, 0.4998, 0.3645], ["Ba", "8f", 0.0083, 0.1641, 0.4775], ["Sb", "8f", 0.01, 0.1677, 0.6715], ["O", "4e", 0, 0.6871, 0.25], ["O", "8f", 0.0221, 0.0061, 0.6221], ["O", "8f", 0.1053, 0.4635, 0.5003], ["O", "8f", 0.2136, 0.2452, 0.891], ["O", "8f", 0.2158, 0.0984, 0.7559], ["O", "8f", 0.242, 0.2542, 0.3741]], "relaxed_in": "r²SCAN", "starting_structure": "a guess, made by putting other elements into another crystal's structure, and relaxing or resizing it with learned potentials"}, "values": {"filled_shells": {"Ba 5p": {"electrons_per_atom": 5.9, "centre_eV": -11.4, "lower_mark_eV": -11.9, "upper_mark_eV": -10.3}, "Sb 5s": {"electrons_per_atom": 0.7, "centre_eV": -7.91, "lower_mark_eV": -9.0, "upper_mark_eV": -7.3}, "Sb 5p": {"electrons_per_atom": 1.1, "centre_eV": -4.64, "lower_mark_eV": -6.1, "upper_mark_eV": -3.7}, "O 2p": {"electrons_per_atom": 5.1, "centre_eV": -2.56, "lower_mark_eV": -5.4, "upper_mark_eV": -1.0}}, "shares_within_0.3_eV_of_the_valence_band_top_percent": {"O 2p": 93, "Ba 5d": 5, "the rest": 3}, "shares_within_0.3_eV_of_the_conduction_band_bottom_percent": {"O 2p": 31, "Sb 5s": 17, "Ba 5d": 12, "the rest": 40}, "shares_of_the_highest_filled_state_percent": {"O 2p": 96, "Ba 5d": 2, "the rest": 2}, "shares_of_the_lowest_empty_state_percent": {"O 2p": 24, "Sb 5s": 19, "Ba 5d": 2, "the rest": 55}}, "ground_state": {"method": "r²SCAN", "program": "our DFT code", "energy_above_hull_meV_per_atom": 0, "magnetic_order": "none"}, "notes_on_the_results": {"notes": ["The highest energy at which Ba 5p holds most of the states is −10.79 eV, and the next band begins 2.60 eV above that.", "The rest of the states lies in shells that aren't named, such as most elements' outer s, or in no orbital, as between the atoms. At the conduction-band bottom it is so large that the named shells are a poor description. Most metals' empty p shells aren't projected on, so their neighbours' counts and shares take in part of that weight."]}, "run_times": {"this_property": ["Our DFT code, r²SCAN single point with density of states, 2 runs (36 atoms, 75 k-points, 363-point k-mesh for the density of states): 1.9 to 2.2 min each on 16 vCPUs (AMD EPYC).", "Of these, the runs added for the analysis of the shells (methods run: r²SCAN) used 30 vCPU-minutes.", "Of these, the runs added for the analysis of the band edges (methods run: r²SCAN) used 35 vCPU-minutes.", "A calculation may also rest on runs that weren't added for it."]}}